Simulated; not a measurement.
{"formula": "Ti4Ir2N", "space_group": "Fd-3m", "property": "plasma frequency and Fermi velocity", "method": {"name": "r²SCAN", "program": "The DFT code and BoltzTraP2 26.3.1", "known_error": "In our tests on 28 metals, its plasma frequencies missed the measured ones by 13% in the median and were mostly too high, most of all in the magnets Fe and FeSn, at 1.7 and 2.6 times the measured."}, "notes": ["BoltzTraP2 interpolated the bands from 897 irreducible k-points. The sums over the Fermi surface are at 300 K, without spin–orbit coupling. The plasma frequency is Drude's, unscreened. All electrons are taken to have one mean free path λ, which isn't calculated. Correlations that make electrons heavier are left out.", "These are the figures of the magnetic order that is given, and can change much with that order."], "caution": "The crystal's structure or ground state is in some doubt; see the notes after the results.", "structure": {"origin_choice": 2, "cell": {"a": 11.602}, "sites": [["Ti", "16c", 0, 0, 0], ["Ti", "48f", 0.4431, 0.125, 0.125], ["Ir", "32e", 0.2132, 0.2132, 0.2132], ["N", "16d", 0.5, 0.5, 0.5]], "relaxed_in": "r²SCAN", "starting_structure": "a guess, made by putting other elements into another crystal's structure, and relaxing or resizing it with learned potentials"}, "values": {"plasma_frequency_eV": 1.87, "rms_fermi_velocity_1e5_m_per_s": 1.39, "resistivity_times_mean_free_path_1e-16_ohm_m2": 23.8, "spin_polarisation_of_current_percent": -1}, "ground_state": {"method": "r²SCAN", "program": "dft", "energy_above_hull_meV_per_atom": 23, "magnetic_order": "ferromagnetic", "kind_of_order_is_decided_in_this_method": false}, "notes_on_the_results": {"notes": ["The mean plasma frequency is 1.31 eV for the majority spin and 1.33 eV for the minority spin, which add in squares. In these sums the two spins have 0.61 and 0.35 states per eV and atom, with root-mean-square velocities of 1.22 and 1.65 × 10⁵ m/s. With one relaxation time, the current's spin polarisation is 1%, in favour of the minority spin.", "The remaining notes are on the crystal's structure and ground state.", "The magnetic order is undecided, since the lowest states are too close to rank with confidence. DFT often gives a metal weak moments that the real one lacks, so this one's may not be real."]}, "run_times": {"this_property": ["r²SCAN single point with band energies, 13 runs (28 atoms, 6×6×6 k-mesh, spin-polarised): from 30 s (bands at 16 k-points) to 6.4 min (bands at 320 k-points) on 16 vCPUs (Intel Xeon), summing to 41 min.", "BoltzTraP2, band interpolation and Boltzmann transport, 6 runs (28 atoms): from 4 s (22 bands, 16 irreducible k-points) to 28 s (25 bands, 897 irreducible k-points) on 4 vCPUs (AMD EPYC), summing to 57 s.", "Together these used 11 vCPU-hours."]}}